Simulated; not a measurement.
{"material": "Fm-3m Ag(111) on R-3c AlF₃(01-12)", "family": "metals on semiconductors and insulators", "design": {"substrate": "AlF3", "film": "Ag", "fit": 1}, "method": "One abrupt interface between two stoichiometric slabs in vacuum, at 0 K, with the film strained to the substrate. Indices are on the axes of each space group's standard setting. Each crystal was relaxed beforehand in r²SCAN+rVV10 in VASP. The learned potential PET-MAD ranked its faces and endings, and with D3 chose the arrangement, and but for magnetic metals and some other magnets set the film's thinning and inner displacements and each slab's far face, which DFT holds as they are. r²SCAN+rVV10 in our DFT code (PAW, 480 eV, dipole correction) relaxed up to 6 Å on each side of the interface, and the same atoms of each slab alone, for up to three pairs of endings. The values are those of the pair with the highest work of separation less the cost of its two cuts, which is the potential's less what the bare slabs gain in DFT. Band edges are those of the unstrained bulk crystals in HSE06, plus any spin–orbit shift from r²SCAN in VASP, lined up by the atoms' potentials in each slab's middle, and followed to the interface along any field there.", "check_against_measurements": {"summary": "The barriers were compared with published measurements on 249 pairs, whatever face was measured and with a pair's two barriers related by its measured gap, and were 0.45 eV off for electrons and 0.53 for holes (root mean square), with the largest misses on wide gaps. Their differences between two substrates under one metal beat predicting none, though for electrons only narrowly without the gaps of over 5 eV, but those between two metals on one substrate didn't: they were 0.44 eV off against 0.38, though 70% of those measured at 0.2 eV or more had the right sign. The works were compared with those of 62 pairs, mostly from liquid drops on ceramics or glass and then raised by 28% (the median by which the solid metals' calculated surface energies exceed their liquids' measured surface tensions), and were 0.76 J/m² too high on average, most of all on nitrides, SiC and diamond, and their differences were worse than predicting none (1.04 against 0.54 J/m²). The dipole is unchecked. Where two metals' barriers were calculated to differ by 0.65 eV or more, the measured difference was typically a third of that, so a ranking of metals is the calculation's, and may not hold in real contacts. The 25 electron barriers that were calculated at 0.6 eV or less, with 1.5 eV or more for holes, were 0.5 eV too low on average. About a fifth of the library was added after this comparison: most of its magnets, ordered alloys and semimetals, every crystal of over 24 atoms, and those with Pr, Nd or a noble gas. Eleven electron barriers with those metals, seven of them Cr's, were then 0.77 eV off, or 0.43 without Cr on BN, which was 2.2 eV too low. Three more were stopped unfinished.", "properties": {"electron barrier": {"bar": "missed, with an error in a change of substrate of 0.63 eV, against a bar of 0.40 and 1.31 for predicting no change", "least_change_taken_as_resolved": "0.65 eV"}, "hole barrier": {"bar": "missed, with an error in a change of substrate of 0.80 eV, against a bar of 0.40 and 1.71 for predicting no change", "least_change_taken_as_resolved": "0.8 eV"}}, "failed": {"a barrier's change between two metals on one substrate": "an error of 0.44 eV, against a bar of 0.40 and 0.38 for predicting no change", "work of separation": "an error in a change of 1.04 J/m², against a bar of 0.45 and 0.54 for predicting no change"}}, "warnings": ["Nothing tests how far the two crystals would react in time, or whether this interface could be grown. Other faces, endings or oxygen contents can give very different values."], "caution": "Some of these results are doubtful; see the notes after them.", "substrate": {"formula": "AlF3", "space_group": "R-3c", "lattice_lengths_A": [4.795, 4.795, 12.48], "face": "(01-12)", "cells_in_the_ending": 1, "outer_planes_before_relaxing": "F, F₂ at 1.4 Å, Al₂ at 1.7 Å, F₂ at 2.1 Å (the cut goes through a plane of F₂, and leaves it partly filled, with F)", "on_the_relaxed_bare_face": "each element's outermost atom lies at a depth of 0.0 Å for F and 1.6 Å for Al", "hse06_gap_eV": 10.75, "r2scan_rvv10_gap_without_spin_orbit_coupling_eV": 9.22, "spin_orbit_coupling_included": false, "bare_ionisation_energy_eV": 13.55, "bare_electron_affinity_eV": 2.81}, "film": {"formula": "Ag", "space_group": "Fm-3m", "lattice_lengths_A": [4.083, 4.083, 4.083], "face": "(111)", "cells_in_the_ending": 1, "outer_planes_before_relaxing": "Ag, Ag at 2.4 Å", "note": "The lattice lengths are the unstrained crystal's, and the bare levels the strained film's.", "bare_work_function_eV": 4.55}, "fit": "10 cells of Ag(111) on 3 of AlF₃(01-12), with [1-21] along [01-1-1], in 71.9 Å² and 194 atoms; the film is strained by −0.1% and −0.3% in the plane and +0.3% along its normal", "values": {"electron_barrier_eV": 1.87, "hole_barrier_eV": 8.87, "work_of_separation_J_per_m2": 0.36, "shortest_distance_across_A": 2.56, "interface_dipole_eV": -0.13}, "standard_errors": {}, "definitions": {"electron_barrier_eV": "The substrate's conduction edge less the Fermi level.", "hole_barrier_eV": "The Fermi level less the substrate's valence edge.", "work_of_separation_J_per_m2": "The energy to part the interface into two relaxed slabs, with the film still strained.", "shortest_distance_across_A": "The shortest distance between an atom of the substrate and one of the film.", "interface_dipole_eV": "How far joining raises the film's levels against the substrate's, from where a common vacuum level puts them."}, "search": ["the learned potential PET-MAD, with D3's dispersion, relaxed 32 placings, and has a work of separation of 0.54 J/m² for this one", "AlF₃ ends, before relaxing and in one cell of its face, in F, F₂ at 1.4 Å, Al₂ at 1.7 Å, F₂ at 2.1 Å (the cut goes through a plane of F₂, and leaves it partly filled, with F)"], "other_endings": [], "bonding": "shortest distance across 2.56 Å (Ag–F, the film's atom first); contacts within 1.17 times their covalent radii and 0.7 Å of both atoms' shortest: none", "structure": {"cell_A": [[0.0, 4.997, 0.0], [-14.385, 0.0, 0.0], [0.0, 0.0, 46.08]], "symbols": "F F F Al Al F F F F F F Al Al F F F F F F Al Al F F F F F F Al Al F F F F F F Al Al F F F F F F Al Al F F F F F F Al Al F F F F F F Al Al F F F F F F Al Al F F F F F F Al Al F F F F F F Al Al F F F F F F Al Al F F F F F F Al Al F F F F F F Al Al F F F F F F Al Al F F F F F F Al Al F F F F F F Al Al F F F F F F Al Al F F F Ag Ag Ag Ag Ag Ag Ag Ag Ag Ag Ag Ag Ag Ag Ag Ag Ag Ag Ag Ag Ag Ag Ag Ag Ag Ag Ag Ag Ag Ag Ag Ag Ag Ag Ag Ag Ag Ag Ag Ag Ag Ag Ag Ag Ag Ag Ag Ag Ag Ag", "substrate_atoms": 144, "positions_from_the_learned_potential_A": [[-5.28, 1.12, 6.84], [-8.07, 2.05, 8.22], [-8.48, 4.5, 8.16], [-4.76, 0.99, 8.42], [-7.2, 3.46, 8.77], [-6.16, 4.88, 8.88], [-5.74, 2.48, 8.93], [-7.74, 3.39, 10.41], [-9.12, 0.88, 10.27], [-5.76, 4.3, 11.71], [-6.24, 1.81, 11.71], [-7.19, 3.29, 12.11], [-4.79, 0.79, 12.03], [-8.63, 2.27, 12.43], [-8.15, 4.77, 12.43], [-5.28, 0.69, 13.81], [-6.71, 3.19, 13.81], [-8.15, 1.61, 15.19], [-8.63, 4.11, 15.19], [-4.8, 0.59, 15.54], [-7.19, 3.09, 15.54], [-6.24, 4.57, 15.89], [-5.75, 2.07, 15.89], [-7.68, 2.99, 17.27], [-9.11, 0.49, 17.27], [-5.75, 3.91, 18.64], [-6.24, 1.41, 18.64], [-7.19, 2.89, 18.99], [-4.8, 0.4, 18.99], [-8.63, 1.88, 19.34], [-8.15, 4.38, 19.34], [-5.28, 0.3, 20.72], [-6.71, 2.8, 20.72], [-8.12, 1.21, 22.11], [-8.62, 3.69, 22.13], [-4.78, 0.19, 22.4], [-7.17, 2.69, 22.46], [-6.21, 4.17, 22.85], [-5.73, 1.66, 22.84], [-7.65, 2.58, 24.26], [-9.0, 0.1, 24.12], [-5.79, 3.57, 25.66], [-6.23, 0.98, 25.65], [-7.23, 2.48, 26.03], [-9.56, 5.0, 25.74], [-8.7, 1.41, 26.35], [-8.27, 3.96, 26.38], [-6.73, 2.4, 27.66], [-0.48, 1.12, 6.84], [-3.28, 2.05, 8.22], [-3.69, 4.5, 8.16], [-14.35, 0.99, 8.42], [-2.4, 3.46, 8.77], [-1.37, 4.88, 8.88], [-0.94, 2.48, 8.93], [-2.94, 3.39, 10.41], [-4.33, 0.88, 10.27], [-0.96, 4.3, 11.71], [-1.44, 1.81, 11.71], [-2.39, 3.29, 12.11], [-14.38, 0.79, 12.03], [-3.84, 2.27, 12.43], [-3.35, 4.77, 12.43], [-0.48, 0.69, 13.81], [-1.91, 3.19, 13.81], [-3.35, 1.61, 15.19], [-3.84, 4.11, 15.19], [-0.0, 0.59, 15.54], [-2.4, 3.09, 15.54], [-1.44, 4.57, 15.89], [-0.96, 2.07, 15.89], [-2.88, 2.99, 17.27], [-4.31, 0.49, 17.27], [-0.96, 3.91, 18.64], [-1.44, 1.41, 18.64], [-2.4, 2.89, 18.99], [-0.0, 0.4, 18.99], [-3.84, 1.88, 19.34], [-3.35, 4.38, 19.34], [-0.48, 0.3, 20.72], [-1.91, 2.8, 20.72], [-3.32, 1.2, 22.11], [-3.83, 3.69, 22.13], [-14.37, 0.19, 22.4], [-2.37, 2.69, 22.46], [-1.41, 4.17, 22.85], [-0.94, 1.66, 22.84], [-2.86, 2.59, 24.26], [-4.22, 0.09, 24.14], [-0.99, 3.57, 25.66], [-1.43, 0.97, 25.63], [-2.42, 2.48, 26.03], [-4.76, 5.0, 25.76], [-3.89, 1.42, 26.35], [-3.47, 3.96, 26.38], [-1.91, 2.38, 27.66], [-10.07, 1.12, 6.84], [-12.87, 2.05, 8.22], [-13.28, 4.5, 8.16], [-9.56, 0.99, 8.42], [-11.99, 3.46, 8.77], [-10.96, 4.88, 8.88], [-10.54, 2.48, 8.93], [-12.53, 3.39, 10.41], [-13.92, 0.88, 10.27], [-10.55, 4.3, 11.71], [-11.03, 1.81, 11.71], [-11.98, 3.29, 12.11], [-9.58, 0.79, 12.03], [-13.43, 2.27, 12.43], [-12.94, 4.77, 12.43], [-10.07, 0.69, 13.81], [-11.5, 3.19, 13.81], [-12.94, 1.61, 15.19], [-13.43, 4.11, 15.19], [-9.59, 0.59, 15.54], [-11.99, 3.09, 15.54], [-11.03, 4.57, 15.89], [-10.55, 2.07, 15.89], [-12.47, 2.99, 17.27], [-13.9, 0.49, 17.27], [-10.55, 3.91, 18.64], [-11.03, 1.41, 18.64], [-11.99, 2.89, 18.99], [-9.59, 0.4, 18.99], [-13.43, 1.88, 19.34], [-12.94, 4.38, 19.34], [-10.07, 0.3, 20.72], [-11.5, 2.8, 20.72], [-12.91, 1.2, 22.11], [-13.42, 3.69, 22.12], [-9.57, 0.19, 22.39], [-11.96, 2.69, 22.45], [-11.0, 4.17, 22.84], [-10.53, 1.66, 22.84], [-12.46, 2.58, 24.26], [-13.8, 0.1, 24.13], [-10.58, 3.56, 25.62], [-11.03, 0.97, 25.62], [-12.01, 2.48, 26.02], [-14.35, 0.0, 25.76], [-13.47, 1.41, 26.36], [-13.06, 3.96, 26.38], [-11.47, 2.4, 27.64], [-5.96, 4.55, 39.24], [-5.96, 1.22, 36.88], [-7.4, 0.38, 34.52], [-5.96, 4.54, 32.17], [-5.94, 1.18, 29.82], [-8.84, 4.55, 39.24], [-8.84, 1.22, 36.88], [-10.28, 0.38, 34.52], [-8.84, 4.53, 32.17], [-8.85, 1.19, 29.82], [-7.4, 2.05, 39.24], [-7.4, 3.71, 36.88], [-8.84, 2.88, 34.52], [-7.4, 2.04, 32.17], [-7.41, 3.72, 29.82], [-11.72, 4.55, 39.24], [-11.72, 1.22, 36.88], [-13.16, 0.38, 34.52], [-11.72, 4.54, 32.17], [-11.72, 1.17, 29.83], [-10.28, 2.05, 39.24], [-10.28, 3.71, 36.88], [-11.72, 2.88, 34.52], [-10.28, 2.04, 32.17], [-10.26, 3.71, 29.81], [-0.21, 4.55, 39.24], [-0.21, 1.22, 36.88], [-1.65, 0.38, 34.52], [-0.21, 4.54, 32.18], [-0.19, 1.19, 29.82], [-13.15, 2.05, 39.24], [-13.15, 3.71, 36.88], [-0.21, 2.88, 34.52], [-13.15, 2.04, 32.17], [-13.17, 3.71, 29.82], [-3.08, 4.55, 39.24], [-3.08, 1.22, 36.88], [-4.52, 0.38, 34.52], [-3.08, 4.54, 32.17], [-3.1, 1.19, 29.8], [-1.65, 2.05, 39.24], [-1.65, 3.71, 36.88], [-3.09, 2.88, 34.52], [-1.65, 2.04, 32.16], [-1.64, 3.73, 29.82], [-4.52, 2.05, 39.24], [-4.52, 3.71, 36.88], [-5.96, 2.88, 34.52], [-4.52, 2.04, 32.17], [-4.52, 3.71, 29.82]], "relaxed_positions_A": [[-5.28, 1.12, 6.84], [-8.07, 2.05, 8.22], [-8.48, 4.5, 8.16], [-4.76, 0.99, 8.42], [-7.2, 3.46, 8.77], [-6.16, 4.88, 8.88], [-5.74, 2.48, 8.93], [-7.74, 3.39, 10.41], [-9.12, 0.88, 10.27], [-5.76, 4.3, 11.71], [-6.24, 1.81, 11.71], [-7.19, 3.29, 12.11], [-4.79, 0.79, 12.03], [-8.63, 2.27, 12.43], [-8.15, 4.77, 12.43], [-5.28, 0.69, 13.81], [-6.71, 3.19, 13.81], [-8.15, 1.61, 15.19], [-8.63, 4.11, 15.19], [-4.8, 0.59, 15.54], [-7.19, 3.09, 15.54], [-6.24, 4.57, 15.89], [-5.75, 2.07, 15.89], [-7.68, 2.99, 17.27], [-9.11, 0.49, 17.27], [-5.75, 3.91, 18.64], [-6.24, 1.41, 18.64], [-7.19, 2.89, 18.99], [-4.8, 0.4, 18.99], [-8.63, 1.88, 19.34], [-8.15, 4.38, 19.34], [-5.28, 0.3, 20.72], [-6.71, 2.8, 20.72], [-8.13, 1.22, 22.09], [-8.62, 3.71, 22.11], [-4.78, 0.2, 22.43], [-7.18, 2.7, 22.48], [-6.23, 4.19, 22.81], [-5.74, 1.67, 22.81], [-7.65, 2.59, 24.23], [-9.04, 0.11, 24.13], [-5.78, 3.58, 25.6], [-6.23, 1.0, 25.6], [-7.2, 2.5, 26.03], [-9.57, 5.02, 25.8], [-8.68, 1.45, 26.3], [-8.25, 3.98, 26.32], [-6.69, 2.42, 27.64], [-0.48, 1.12, 6.84], [-3.28, 2.05, 8.22], [-3.69, 4.5, 8.16], [-14.35, 0.99, 8.42], [-2.4, 3.46, 8.77], [-1.37, 4.88, 8.88], [-0.94, 2.48, 8.93], [-2.94, 3.39, 10.41], [-4.33, 0.88, 10.27], [-0.96, 4.3, 11.71], [-1.44, 1.81, 11.71], [-2.39, 3.29, 12.11], [-14.38, 0.79, 12.03], [-3.84, 2.27, 12.43], [-3.35, 4.77, 12.43], [-0.48, 0.69, 13.81], [-1.91, 3.19, 13.81], [-3.35, 1.61, 15.19], [-3.84, 4.11, 15.19], [0.0, 0.59, 15.54], [-2.4, 3.09, 15.54], [-1.44, 4.57, 15.89], [-0.96, 2.07, 15.89], [-2.88, 2.99, 17.27], [-4.31, 0.49, 17.27], [-0.96, 3.91, 18.64], [-1.44, 1.41, 18.64], [-2.4, 2.89, 18.99], [0.0, 0.4, 18.99], [-3.84, 1.88, 19.34], [-3.35, 4.38, 19.34], [-0.48, 0.3, 20.72], [-1.91, 2.8, 20.72], [-3.34, 1.22, 22.1], [-3.82, 3.71, 22.1], [-14.37, 0.2, 22.42], [-2.38, 2.69, 22.48], [-1.42, 4.18, 22.81], [-0.93, 1.68, 22.81], [-2.84, 2.6, 24.23], [-4.25, 0.1, 24.14], [-0.99, 3.59, 25.62], [-1.44, 1.0, 25.58], [-2.41, 2.5, 26.03], [-4.77, 5.01, 25.8], [-3.88, 1.44, 26.29], [-3.45, 3.98, 26.33], [-1.91, 2.37, 27.64], [-10.07, 1.12, 6.84], [-12.87, 2.05, 8.22], [-13.28, 4.5, 8.16], [-9.56, 0.99, 8.42], [-11.99, 3.46, 8.77], [-10.96, 4.88, 8.88], [-10.54, 2.48, 8.93], [-12.53, 3.39, 10.41], [-13.92, 0.88, 10.27], [-10.55, 4.3, 11.71], [-11.03, 1.81, 11.71], [-11.98, 3.29, 12.11], [-9.58, 0.79, 12.03], [-13.43, 2.27, 12.43], [-12.94, 4.77, 12.43], [-10.07, 0.69, 13.81], [-11.5, 3.19, 13.81], [-12.94, 1.61, 15.19], [-13.43, 4.11, 15.19], [-9.59, 0.59, 15.54], [-11.99, 3.09, 15.54], [-11.03, 4.57, 15.89], [-10.55, 2.07, 15.89], [-12.47, 2.99, 17.27], [-13.9, 0.49, 17.27], [-10.55, 3.91, 18.64], [-11.03, 1.41, 18.64], [-11.99, 2.89, 18.99], [-9.59, 0.4, 18.99], [-13.43, 1.88, 19.34], [-12.94, 4.38, 19.34], [-10.07, 0.3, 20.72], [-11.5, 2.8, 20.72], [-12.93, 1.22, 22.1], [-13.42, 3.7, 22.11], [-9.58, 0.2, 22.42], [-11.98, 2.7, 22.48], [-11.02, 4.19, 22.81], [-10.53, 1.68, 22.81], [-12.45, 2.6, 24.23], [-13.85, 0.1, 24.13], [-10.57, 3.58, 25.59], [-11.02, 1.0, 25.6], [-12.0, 2.51, 26.03], [-14.36, 0.03, 25.8], [-13.47, 1.46, 26.29], [-13.04, 3.99, 26.32], [-11.47, 2.43, 27.62], [-5.96, 4.51, 39.21], [-5.96, 1.19, 36.84], [-7.4, 0.35, 34.49], [-5.96, 4.52, 32.15], [-5.94, 1.17, 29.81], [-8.84, 4.51, 39.21], [-8.84, 1.19, 36.84], [-10.28, 0.35, 34.49], [-8.84, 4.52, 32.15], [-8.85, 1.19, 29.81], [-7.4, 2.02, 39.21], [-7.4, 3.68, 36.84], [-8.84, 2.85, 34.49], [-7.4, 2.02, 32.14], [-7.42, 3.71, 29.83], [-11.71, 4.51, 39.21], [-11.71, 1.19, 36.84], [-13.15, 0.35, 34.49], [-11.71, 4.52, 32.15], [-11.72, 1.17, 29.83], [-10.28, 2.02, 39.21], [-10.28, 3.68, 36.84], [-11.72, 2.85, 34.49], [-10.28, 2.03, 32.14], [-10.26, 3.71, 29.8], [-0.21, 4.51, 39.21], [-0.21, 1.19, 36.84], [-1.65, 0.35, 34.49], [-0.21, 4.52, 32.16], [-0.19, 1.18, 29.8], [-13.15, 2.02, 39.21], [-13.15, 3.68, 36.84], [-0.21, 2.85, 34.49], [-13.15, 2.03, 32.14], [-13.17, 3.7, 29.82], [-3.08, 4.51, 39.21], [-3.08, 1.19, 36.84], [-4.52, 0.35, 34.49], [-3.08, 4.52, 32.15], [-3.11, 1.19, 29.82], [-1.64, 2.02, 39.21], [-1.65, 3.68, 36.84], [-3.08, 2.85, 34.49], [-1.65, 2.02, 32.14], [-1.63, 3.73, 29.83], [-4.52, 2.02, 39.21], [-4.52, 3.68, 36.84], [-5.96, 2.85, 34.49], [-4.52, 2.03, 32.14], [-4.52, 3.71, 29.81]], "largest_force_eV_per_A": 0.137}, "notes_on_the_results": {"known_limit": "Against measurements of liquid metals on crystals with a gap, this method's works of separation did worse than predicting no change. They are those of ideal, clean faces, and can be many times the measured ones, above all on diamond, SiC and nitrides. Our DFT code often warns that a k-mesh, which is shifted off Γ, lacks the crystal's symmetry. For 107 bulk crystals with that warning, the HSE06 gaps were within 0.1 eV of VASP's. Its effect on the slabs is untested. ", "warnings": ["AlF₃'s bare levels, and so the dipole, are those of its partly filled plane, and may be far from a real surface's. So may the line-up, where the crystals hardly bond."]}, "run_times": ["structure search with the learned potential PET-MAD and D3 (194 atoms): 594 s on 16 vCPUs (Intel Xeon).", "r²SCAN+rVV10 potentials and edges of a bulk crystal in our DFT code (8 atoms): 9 s on 16 vCPUs (AMD EPYC).", "HSE06 band edges of a bulk crystal in our DFT code (8 atoms): 10 s on 16 vCPUs (Intel Xeon).", "r²SCAN+rVV10 relaxation of a slab in our DFT code, 3 runs (50 to 194 atoms): 64 to 1,156 s each on 16 vCPUs (AMD EPYC).", "r²SCAN+rVV10 single point of a slab in our DFT code, 3 runs (50 to 194 atoms): 40 to 243 s each on 16 vCPUs (AMD EPYC)."]}